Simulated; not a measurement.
{"subject": "a clean grain boundary", "material": "TaN (WC type)", "boundary": "(30-35) twin boundary", "method": "Plane-wave PAW DFT in our DFT code, at 0 K, without vibrations or spin–orbit coupling. The cell is a periodic bicrystal of 108 atoms, with two equivalent boundaries about 13 Å apart. r²SCAN relaxed its atoms (to 0.01 eV/Å, from a shaken start in place of the program's test for saddles) and its third vector, with the other two held at r²SCAN's bulk lattice. The boundary's energy is the bicrystal's excess over the perfect crystal, on the same k-points in the plane. The work of separation is the energy to part one boundary into two faces in 2 times its repeat, so it has no plastic work and no larger reconstruction. The faces are as the cut leaves them, and may keep part of the boundary. They may also be rough, or rebuild within that repeat as they relax. r²SCAN relaxed the faces on a coarser mesh, and their energy is on one as fine as the bicrystal's. Wherever its k-points in the plane aren't the bicrystal's, the work counts from a further single point of the bicrystal on them. The values in PBEsol and RPBE are single points on r²SCAN's structures, scaled evenly to each method's own bulk volume. The bicrystal's mesh has 80 k-points, a Gaussian smearing of 0.15 eV is extrapolated to none, and the smooth cutoff's middle is 510 eV in r²SCAN, 480 eV in PBEsol and 480 eV in RPBE. The search for lower electronic states was on for these energies.", "search": "Potentials only proposed the structures. 3,901 trials, many with annealing, varied the grains' slide and the boundary's number of atoms, in repeats of up to 2 coincidence cells, at the crystal's own composition. Most ran on the learned potential NEP89, and the learned potential PET-MAD ranked the best. The first two searches, which were independent, did not end on the same energy. r²SCAN relaxed 3 candidates, and this is the lowest that ended soundly, or the simplest within 0.003 J/m² plus 0.7% of it. The cut is the weakest that the potential found in 740 trials, in the boundary's own repeat and a larger one. It tried flat and wavy cuts, and others from annealing which side each atom goes to, on a fitted count of broken bonds.", "lab_check": "Our energies of conducting compounds' boundaries have no lab check, as we found no usable measurement.", "our_tests": "These are of samples from all our crystals. Of 62 boundaries searched again, about three times as long and from other seeds, 4 fell by 3 to 5% in energy and no other by over 1%. In 30, grains 1.7 times as thick changed the energy by 1.3% on average (at most 6.5%), and the excess volume by 0.03 Å (10% of its mean). Relaxing 13 again, with no symmetry and the program's own tolerances and test for saddles, left 12 within 0.5%, while one grain of the other transformed. On six, VASP's r²SCAN was within 3% of our DFT code's in the work of separation, and in the energy within 4%, or 0.003 J/m² for a twin of 0.02.", "doubts": ["Its work of separation is an upper bound, as a larger repeat or a further search may find a weaker cut.", "Some of these results are doubtful; see the notes after them."], "geometry": {"relation": "The upper grain is the lower one turned by 180° about the boundary's normal.", "disorientation_deg": 89, "lower_grain's_directions": {"x": "[1-210]", "y": "[50-5-6]"}, "r²SCAN_lattice_constants_A": [2.937, 2.937, 2.885], "in_series": ["twins by 180° on planes through [1-210], at 68° (twice the plane's angle to (0001))"]}, "boundary_energy_J_m2": {"r²SCAN": 2.2, "PBEsol": 2.24, "RPBE": 1.864}, "work_of_separation_J_m2": {"r²SCAN": 4.34, "PBEsol": 4.66, "RPBE": 3.38}, "agreement": "The methods agree on the sign of the boundary's energy, and span 17% of r²SCAN's value. The methods agree on the sign of the work of separation, and span 29% of r²SCAN's value.", "r²SCAN_plain_faces": {"about": "r²SCAN relaxed the perfect crystal's slab, 14 Å thick or more and in its smallest repeat, at the flat cut on this plane that the potential found weakest. Where the grains' planes differ, it's the mean of their two slabs. The work to those faces is the work of that cleaving less the boundary's energy.", "work_of_cleaving_the_perfect_crystal_J_m2": 6.87, "work_of_separation_to_those_faces_J_m2": 4.67}, "r²SCAN_form": {"about": "A bond joins unlike atoms within 2.78 Å, so any between like atoms go uncounted. An atom is disturbed if its nearest shells, of twelve or more atoms, lie, as a root mean square, over a tenth of the shortest bond from their places in either grain. A hole's radius is the distance from its middle to the nearest nucleus. Counts are for one boundary.", "excess_volume_A3_per_A2": 0.37, "repeat_in_coincidence_cells": 1, "repeat's_area_A2": 45.2, "the_boundary's_plane_is": "no mirror or glide plane", "disturbed_atoms_per_nm2": 46.5, "net_bonds_missing_per_nm2": 15.5, "bonds_cut_in_separation_per_nm2": 28.8, "shortest_distances_A": {"bicrystal": {"N–N": 2.55, "N–Ta": 2.0, "Ta–Ta": 2.76}, "bulk": {"N–N": 2.88, "N–Ta": 2.23, "Ta–Ta": 2.88}}, "roomiest_hole's_radius_A": {"bicrystal": 2.17, "bulk": 1.84}}, "r²SCAN_sites": {"about": "The 12 most disturbed of the boundary's unlike sites, and then the bulk's.", "columns": ["element", "height_over_the_boundary_A", "in_each_repeat", "bonds", "shortest_bond_A", "mean_bond_A", "voronoi_volume_A3", "bader_charge_e"], "rows": [["Ta", -0.64, 1, 4, 2.0, 2.15, 12.8, 1.49], ["N", 0.37, 1, 4, 2.01, 2.09, 11.4, -1.59], ["Ta", 0.12, 1, 5, 2.07, 2.2, 11.9, 1.58], ["N", 1.19, 1, 5, 2.07, 2.08, 10.5, -1.68], ["N", -1.04, 1, 5, 2.12, 2.15, 11.6, -1.7], ["N", -0.4, 1, 6, 2.17, 2.31, 11.6, -1.63], ["Ta", 1.07, 1, 4, 2.08, 2.26, 14.3, 1.0], ["N", 1.71, 1, 6, 2.24, 2.3, 12.3, -1.69], ["Ta", -2.06, 1, 5, 2.21, 2.23, 13.7, 1.43], ["N", -2.55, 1, 5, 2.0, 2.13, 11.1, -1.69], ["N", -1.48, 1, 6, 2.18, 2.22, 10.8, -1.69], ["Ta", 1.97, 1, 5, 2.01, 2.2, 12.4, 1.8], ["Ta", "bulk", null, 6, 2.23, 2.23, 10.8, 1.66], ["N", "bulk", null, 6, 2.23, 2.23, 10.8, -1.66]]}, "r²SCAN_other_forms": [{"repeat_in_coincidence_cells": 1, "boundary_energy_J_m2": 2.417, "excess_volume_A3_per_A2": 0.33}, {"repeat_in_coincidence_cells": 1, "boundary_energy_J_m2": 2.508, "excess_volume_A3_per_A2": 0.43}], "r²SCAN_structure": {"about": "The relaxed bicrystal, in Cartesian Å. One boundary lies at z = 13.25, and the other at about 0.", "cell": [[2.937, 0.0, 0.0], [1.468, 15.381, 0.0], [0.0, 0.0, 26.491]], "atoms": ["Ta 1.47 10.49 0.12", "N 1.47 2.27 0.37", "Ta 2.94 7.43 1.07", "N 2.94 9.50 1.19", "N 2.94 15.31 1.38", "Ta 2.94 13.22 1.43", "N 1.47 5.72 1.71", "Ta 1.47 3.48 1.97", "N 1.47 11.67 2.27", "Ta 1.47 9.44 2.67", "N 2.94 2.14 2.91", "Ta 1.47 15.32 2.94", "N 2.94 7.89 3.31", "Ta 2.94 5.68 3.41", "N 2.94 13.80 3.69", "Ta 2.94 11.61 3.93", "N 1.47 4.22 4.19", "Ta 1.47 2.02 4.45", "N 1.47 10.07 4.71", "Ta 1.47 7.80 4.94", "N 2.94 0.50 5.16", "Ta 1.47 13.70 5.36", "N 2.94 6.31 5.62", "Ta 2.94 4.12 5.87", "N 2.94 12.18 6.09", "Ta 2.94 9.96 6.34", "N 1.47 2.60 6.60", "Ta 1.47 0.39 6.83", "N 1.47 8.44 7.06", "Ta 1.47 6.21 7.30", "N 1.47 14.27 7.55", "Ta 1.47 12.08 7.76", "N 2.94 4.71 8.02", "Ta 2.94 2.48 8.26", "N 2.94 10.56 8.45", "Ta 2.94 8.32 8.71", "N 1.47 0.97 9.00", "Ta 2.94 14.15 9.24", "N 1.47 6.82 9.47", "Ta 1.47 4.63 9.68", "N 1.47 12.66 9.93", "Ta 1.47 10.43 10.10", "N 2.94 3.09 10.34", "N 2.94 8.96 10.70", "Ta 2.94 0.84 10.71", "Ta 2.94 6.78 11.19", "N 2.94 14.75 11.47", "Ta 2.94 12.52 11.64", "N 1.47 5.23 11.77", "Ta 1.47 2.95 11.97", "N 1.47 11.06 12.21", "Ta 2.94 9.59 12.60", "N 2.94 1.61 12.85", "Ta 1.47 14.62 13.21", "Ta 2.94 4.89 13.37", "N 2.94 13.11 13.62", "Ta 1.47 7.95 14.32", "N 1.47 5.88 14.43", "N 1.47 0.07 14.63", "Ta 1.47 2.17 14.68", "N 2.94 9.66 14.96", "Ta 2.94 11.90 15.22", "N 2.94 3.71 15.51", "Ta 2.94 5.94 15.91", "N 1.47 13.24 16.15", "Ta 2.94 0.06 16.19", "N 1.47 7.50 16.56", "Ta 1.47 9.70 16.65", "N 1.47 1.58 16.93", "Ta 1.47 3.77 17.18", "N 2.94 11.16 17.43", "Ta 2.94 13.36 17.70", "N 2.94 5.31 17.96", "Ta 2.94 7.59 18.19", "N 1.47 14.88 18.40", "Ta 2.94 1.68 18.61", "N 1.47 9.08 18.87", "Ta 1.47 11.26 19.11", "N 1.47 3.20 19.34", "Ta 1.47 5.42 19.58", "N 2.94 12.78 19.84", "Ta 2.94 14.99 20.08", "N 2.94 6.95 20.30", "Ta 2.94 9.17 20.55", "N 2.94 1.11 20.80", "Ta 2.94 3.31 21.01", "N 1.47 10.67 21.26", "Ta 1.47 12.90 21.51", "N 1.47 4.82 21.70", "Ta 1.47 7.06 21.95", "N 2.94 14.41 22.25", "Ta 1.47 1.23 22.49", "N 2.94 8.56 22.72", "Ta 2.94 10.75 22.92", "N 2.94 2.72 23.17", "Ta 2.94 4.95 23.35", "N 1.47 12.29 23.59", "N 1.47 6.42 23.94", "Ta 1.47 14.54 23.95", "Ta 1.47 8.60 24.43", "N 1.47 0.63 24.72", "Ta 1.47 2.86 24.88", "N 2.94 10.15 25.01", "Ta 2.94 12.43 25.21", "N 2.94 4.32 25.45", "Ta 1.47 5.79 25.85", "N 1.47 13.77 26.09", "Ta 2.94 0.76 26.46"]}, "notes_on_the_results": {"doubts": ["Few or none of the search's random starts led straight to this form, so a lower one may well exist.", "In r²SCAN, PBEsol and RPBE the cleaved cell is spin-polarised."]}, "run_times": ["search for the boundary's low forms, on the learned potential NEP89 (in LAMMPS) and the learned potential PET-MAD, 4 runs: 1,133 to 1,440 s each on 16 vCPUs (AMD EPYC).", "r²SCAN relaxation of the bulk, in our DFT code (2 atoms): 33 s on 16 vCPUs (AMD EPYC).", "r²SCAN relaxation of one form of the boundary, with single points of it and of the perfect crystal, in our DFT code, 3 runs (108 to 112 atoms): 1,028 to 2,003 s each on 16 vCPUs (AMD EPYC, AMD EPYC 9755, Intel Xeon 6975P-C).", "r²SCAN single points of the bicrystal and the perfect crystal, in our DFT code (108 atoms): 6,024 s on 32 vCPUs (AMD EPYC 9755).", "search for the weakest cut, on the learned potential PET-MAD, 2 runs (108 to 216 atoms): 122 to 150 s each on 16 vCPUs (AMD EPYC, Intel Xeon).", "r²SCAN relaxation and single point of the cleaved cell, in our DFT code, 2 runs (108 atoms): 20,356 to 26,199 s each on 32 vCPUs (AMD EPYC 9755).", "search for the weakest cut, by annealing on broken bonds and then on the learned potential PET-MAD, 2 runs (108 to 216 atoms): 176 to 353 s each on 16 vCPUs (AMD EPYC).", "r²SCAN relaxation and single point of the cleaved cell, in our DFT code, 2 runs (60 to 216 atoms): 288 to 1,096 s each on one H100.", "r²SCAN single point of the bicrystal, on the k-points of its wider cleaved cell, in our DFT code (108 atoms): 153 s on one H100.", "PBEsol relaxation of the bulk, in our DFT code (2 atoms): 27 s on 16 vCPUs (AMD EPYC).", "PBEsol single points of the bicrystal and the perfect crystal, in our DFT code (108 atoms): 81 s on one H100.", "PBEsol single point of the cleaved cell, in our DFT code (216 atoms): 148 s on one H100.", "PBEsol single point of the bicrystal, on the k-points of its wider cleaved cell, in our DFT code (108 atoms): 67 s on one H100.", "RPBE relaxation of the bulk, in our DFT code (2 atoms): 26 s on 16 vCPUs (AMD EPYC).", "RPBE single points of the bicrystal and the perfect crystal, in our DFT code (108 atoms): 87 s on one H100.", "RPBE single point of the cleaved cell, in our DFT code (216 atoms): 141 s on one H100.", "RPBE single point of the bicrystal, on the k-points of its wider cleaved cell, in our DFT code (108 atoms): 74 s on one H100.", "r²SCAN single points of the bicrystal and the perfect crystal, in our DFT code, 2 runs (108 to 112 atoms): 177 to 290 s each on one H100.", "search for the perfect crystal's weakest flat cut, on the learned potential PET-MAD (60 atoms): 31 s on 8 vCPUs (Intel Xeon)."]}